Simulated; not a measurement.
{"formula": "Ba2Rh4Ge5", "space_group": "Cmcm", "property": "Bader charges", "method": {"name": "r²SCAN, with Bader's analysis of the density", "program": "our DFT code", "known_error": "In our tests on over 100 crystals, our DFT code's and VASP's mean charges of an element differed by 0.01 e in the median, and by about 0.3 e at most, in perchlorates, where our DFT code's match a calculation with all the electrons."}, "notes": ["A Bader charge is not an oxidation state: in a salt it's usually smaller, and in an alloy it also counts how the atoms share the space.", "Our own script averages the atoms' charges, and gives any maximum of the density on a bond between two like atoms of a non-metal or metalloid to those atoms.", "Electrons between the atoms, as in an electride, count as an atom's unless the density has a maximum there."], "values": {"mean_charges_e": {"Ba": 1.25, "Rh": -0.67, "Ge": 0.04}, "mean_basin_volumes_Å3": {"Ba": 25.2, "Rh": 19.8, "Ge": 18.7}}, "structure": {"cell": {"a": 11.333, "b": 6.807, "c": 11.584}, "sites": [["Ba", "8e", 0.2006, 0, 0], ["Rh", "8f", 0, 0.3074, 0.1351], ["Rh", "8g", 0.1217, 0.6471, 0.25], ["Ge", "4c", 0, 0.9752, 0.25], ["Ge", "8f", 0, 0.3418, 0.573], ["Ge", "8g", 0.1897, 0.3015, 0.25]], "relaxed_in": "r²SCAN", "starting_structure": "a guess, made by putting other elements into another crystal's structure, and relaxing or resizing it with learned potentials"}, "ground_state": {"method": "r²SCAN", "program": "our DFT code", "energy_above_hull_meV_per_atom": 38, "magnetic_order": "none"}, "run_times": {"this_property": ["Our DFT code, r²SCAN single point with Bader charges (22 atoms, 180 k-points): 50 s on 16 vCPUs (Intel Xeon)."]}}